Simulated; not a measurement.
{"material": "PtGa2", "structure_type": "space group Fm-3m", "space_group": "Fm-3m (225)", "method": "Plane-wave PAW DFT, on a perfect, fully ordered crystal. r²SCAN, PBEsol and RPBE each relaxed it at 0 K within its space group, and searched its primitive cell for a lower electronic or magnetic state. Each keeps its own lattice. The main method is r²SCAN, whose lattice and moments any further method takes, with no such search. Spin–orbit coupling is left out unless it's named. The values are thermal means at 295 K over the interpolated bands' Fermi surface, of both spins. ρλ is the resistivity times the mean free path if every state has the same path, and at equal specularity and reflection a lower one usually means that walls and grain boundaries cost less. Its mean is that of the mean conductivity. The ballistic conductance is per area of the named plane. Sheets are counted in the double-zone scheme where the space group sticks bands together. A separate HSE06 run did search for a lower state, and the doubts give its result. These values have no lab check of their own.", "conventional_cell_by_method": {"r²SCAN": {"a_A": 5.934}, "PBEsol": {"a_A": 5.9211}, "RPBE": {"a_A": 6.0596}}, "primitive_cell_in_r²SCAN": {"vectors_A": [[0.0, 2.967, 2.967], [2.967, 0.0, 2.967], [2.967, 2.967, 0.0]], "fractional_sites": [["Pt", 0.0, 0.0, 0.0], ["Ga", 0.25, 0.25, 0.25], ["Ga", 0.75, 0.75, 0.75]]}, "doubts": ["Some of these results are doubtful; see the notes after them."], "by_method": {"r²SCAN": {"rho_lambda_1e-16_ohm_m2": 8.14, "ballistic_conductance_1e15_S_m2": {"(001)": 0.942, "(110)": 0.891, "(111)": 0.936, "mean over all planes": 0.922}, "area_of_both_spins_per_A2": 37.6, "mean_speed_1e5_m_s": 11.9, "states_per_eV_and_atom": 0.356}, "PBEsol": {"rho_lambda_1e-16_ohm_m2": 8.08, "ballistic_conductance_1e15_S_m2": {"(001)": 0.948, "(110)": 0.898, "(111)": 0.943, "mean over all planes": 0.928}, "area_of_both_spins_per_A2": 37.8, "mean_speed_1e5_m_s": 11.3, "states_per_eV_and_atom": 0.376}, "RPBE": {"rho_lambda_1e-16_ohm_m2": 8.35, "ballistic_conductance_1e15_S_m2": {"(001)": 0.916, "(110)": 0.873, "(111)": 0.913, "mean over all planes": 0.898}, "area_of_both_spins_per_A2": 36.6, "mean_speed_1e5_m_s": 10.5, "states_per_eV_and_atom": 0.433}, "r²SCAN with spin–orbit coupling": {"rho_lambda_1e-16_ohm_m2": 8.44, "ballistic_conductance_1e15_S_m2": {"(001)": 0.891, "(110)": 0.863, "(111)": 0.909, "mean over all planes": 0.889}, "area_of_both_spins_per_A2": 36.2, "mean_speed_1e5_m_s": 11.3, "states_per_eV_and_atom": 0.359}, "LAK": {"rho_lambda_1e-16_ohm_m2": 8.17, "ballistic_conductance_1e15_S_m2": {"(001)": 0.937, "(110)": 0.889, "(111)": 0.929, "mean over all planes": 0.918}, "area_of_both_spins_per_A2": 37.4, "mean_speed_1e5_m_s": 12.1, "states_per_eV_and_atom": 0.35}, "TASK": {"rho_lambda_1e-16_ohm_m2": 8.17, "ballistic_conductance_1e15_S_m2": {"(001)": 0.938, "(110)": 0.889, "(111)": 0.93, "mean over all planes": 0.918}, "area_of_both_spins_per_A2": 37.4, "mean_speed_1e5_m_s": 12.9, "states_per_eV_and_atom": 0.329}, "HSE06": {"rho_lambda_1e-16_ohm_m2": 8.11, "ballistic_conductance_1e15_S_m2": {"(001)": 0.942, "(110)": 0.895, "(111)": 0.941, "mean over all planes": 0.925}, "area_of_both_spins_per_A2": 37.7, "mean_speed_1e5_m_s": 13.4, "states_per_eV_and_atom": 0.316}}, "mean_rho_lambda": {"range_across_methods_as_percent_of_their_mean": 4.3, "over_copper's_in_the_same_functional": {"r²SCAN": 1.24, "PBEsol": 1.24, "RPBE": 1.21, "r²SCAN with spin–orbit coupling": 1.28, "LAK": 1.24, "TASK": 1.24, "HSE06": 1.23}}, "sheets_in_r²SCAN_at_0_K_with_at_least_1_percent_of_the_area": [{"copies": 1, "form": "open", "percent_of_the_area": 43.0, "mean_speed_1e5_m_s": 9.37}, {"copies": 1, "form": "open", "percent_of_the_area": 42.0, "mean_speed_1e5_m_s": 13.1}, {"copies": 1, "form": "closed, around holes", "percent_of_the_area": 15.0, "mean_speed_1e5_m_s": 15.9}], "percent_of_the_projected_states_within_0.1_eV_of_the_Fermi_level_in_r²SCAN": {"Pt s": 2, "Pt p": 4, "Pt d": 22, "Ga s": 11, "Ga p": 61, "Ga d": 1}, "notes_on_the_results": {"doubts": ["In r²SCAN with spin–orbit coupling the program warned that its phonons hadn't converged with their meshes.", "In HSE06 the program warned of a possible lower state, with a gap or unpaired spins, though true metals can get that warning too. A search of the primitive cell found none."]}, "run_times": ["r²SCAN relaxation of the crystal, with a search for lower electronic states, in the DFT code (3 atoms): 51 s on 32 vCPUs (Intel Xeon).", "PBEsol relaxation of the crystal, with a search for lower electronic states, in the DFT code (3 atoms): 12 s on 32 vCPUs (AMD EPYC).", "RPBE relaxation of the crystal, with a search for lower electronic states, in the DFT code (3 atoms): 13 s on 32 vCPUs (AMD EPYC).", "r²SCAN Fermi surface, in the DFT code (3 atoms): 9 s on 16 vCPUs (AMD EPYC).", "PBEsol Fermi surface, in the DFT code (3 atoms): 6 s on 16 vCPUs (Intel Xeon Platinum 8488C).", "RPBE Fermi surface, in the DFT code (3 atoms): 5 s on 16 vCPUs (Intel Xeon 6975P-C).", "r²SCAN with spin–orbit coupling Fermi surface, in the DFT code (3 atoms): 34 s on 16 vCPUs (Intel Xeon Platinum 8488C).", "LAK Fermi surface, in the DFT code (3 atoms): 7 s on 16 vCPUs (AMD EPYC 9755).", "TASK Fermi surface, in the DFT code (3 atoms): 5 s on 16 vCPUs (Intel Xeon 6975P-C).", "HSE06 Fermi surface, in the DFT code (3 atoms): 13 s on 16 vCPUs (Intel Xeon 6975P-C).", "HSE06 Fermi surface after a search for lower electronic states, in the DFT code (3 atoms): 54 s on 16 vCPUs (AMD EPYC 9755)."]}